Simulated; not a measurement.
{"title": "Diffusion of Ni through TaSi₂, as an interstitial", "series": ["Guests in TaSi₂, between the sites", "Ni in silicides, between the sites"], "method": "Plane-wave PAW DFT in our DFT code, in a neutral periodic cell of the ideal crystal, of fixed size, at 0 K, with no zero-point energy or spin–orbit coupling. The learned potential PET-OMat-S 1.0 proposed starting structures, and gives none of the values. r²SCAN relaxed them with quicker settings: a 2×2×2 k-mesh, a smearing of 0.2 eV, coarser grids, larger cores for a host's late metals, and plane waves that fade out around 390 eV. r²SCAN's energies are single points at those structures, on a 5×5×5 mesh (interpolated from a coarser one) with that cutoff at 510 eV and a search for lower electronic and magnetic states, and are extrapolated from a smearing of 0.1 eV to none. PBEsol, RPBE and optB86b-vdW gave single points on the coarse mesh, with spin only where r²SCAN has moments and with those structures stretched to each one's own lattice, and take r²SCAN's correction for the mesh. Tantalum has 13 valence electrons.", "search": "The potential found 6 forms and tried 32 paths between them. r²SCAN then made 10 relaxations, screened the saddles that could matter by single points, and made 6 climbing-image elastic bands, from bent starts. No saddle's vibrations were calculated. The search lets the guest push out a host atom that stays near, but adds no other defect to the ideal crystal. This is diffusion through the perfect lattice, while in a real film grain boundaries are often much faster.", "definitions": "The migration barrier is the highest saddle of the lowest path found on which the guest can travel without end, over the defect's lowest form. The highest saddle over the guest's own element is the solution energy plus the barrier. The guest comes from face-centred cubic Ni, whose atoms' moments, in μB, are 0.7 in r²SCAN, 0.6 in PBEsol, 0.7 in RPBE and 0.6 in optB86b-vdW. A relaxation volume is by how much the defect would swell the crystal at a fixed shape (which the bulk modulus also assumes), and directions are on the conventional cell's three axes.", "known_errors": "Interstitials' barriers in compounds haven't been checked against measurements. In tests, a final mesh 1.6 times as dense moved 9 barriers by 0.01 eV on average (0.4% of their size, and 0.03 eV at most), and 21 vacancies' formation energies by 0.03 eV on average (1.4% of their size, and 0.13 eV at most). Cells of twice the size moved 14 barriers by 0.09 eV on average (3.0% of their size, and 0.39 eV at most), and 12 vacancies' formation energies by 0.07 eV on average (2.3% of their size, and 0.29 eV at most). VASP in our DFT code's place moved 7 barriers by 0.01 eV on average (0.3% of their size, and 0.02 eV at most), and 4 vacancies' formation energies by 0.01 eV on average (0.3% of their size, and 0.02 eV at most). The search can miss a lower path or form. Of 53 routes that a test searched again, twice as hard and with other potentials, 4 ended with a saddle or a resting form over 0.1 eV lower, and 2 with one that much higher, by up to 23% of the barrier. ", "host": {"name": "TaSi₂", "structure": "CrSi₂ type", "space_group": "P6_222 (180)", "r²SCAN lattice constants, Å": [4.777, 4.777, 6.556], "r²SCAN bulk modulus, GPa": 196, "supercell": "162 sites, at least 13.11 Å from their images", "formation energy, eV per atom": {"r²SCAN": -0.46, "PBEsol": -0.58, "RPBE": -0.44, "optB86b-vdW": -0.45}, "r²SCAN mean Bader charges, e": {"Ta": 0.94, "Si": -0.47}, "r²SCAN chemical potentials, in eV from the pure elements'": {"Ta-rich": {"Ta": 0.0, "Si": -0.69}, "Si-rich": {"Ta": -1.38, "Si": 0.0}}}, "values": {"migration barrier, eV": {"r²SCAN": 2.4, "PBEsol": 2.31, "RPBE": 2.17, "optB86b-vdW": 2.27}, "solution energy, eV": {"r²SCAN": 1.08, "PBEsol": 1.1, "RPBE": 1.12, "optB86b-vdW": 1.03}, "highest saddle over the guest's own element, eV": {"r²SCAN": 3.48, "PBEsol": 3.41, "RPBE": 3.29, "optB86b-vdW": 3.3}, "directions": "That barrier is for travel along [1 0 0] or any equivalent.", "migration barrier in all three dimensions, eV": {"r²SCAN": 2.61, "PBEsol": 2.56, "RPBE": 2.38, "optB86b-vdW": 2.46}, "agreement": "r²SCAN, PBEsol, RPBE and optB86b-vdW put the migration barrier from 2.17 to 2.40 eV, a spread of 10% of r²SCAN's value."}, "rates": {"about": "Each is log₁₀ of a rate in s⁻¹, as ν exp(−E/kT) with that functional's energy. ν is 5.9 THz, the frequency in a sine-shaped well of the limiting hop's r²SCAN height, length and mass. That leaves out the entropy and the number of equivalent hops, which can add two or more decades, and an error of 0.1 eV is 0.75 decades at 400 °C.", "one interstitial's passages over the highest saddle": {"100 °C": {"r²SCAN": -19.6, "PBEsol": -18.4, "RPBE": -16.6, "optB86b-vdW": -17.9}, "400 °C": {"r²SCAN": -5.2, "PBEsol": -4.5, "RPBE": -3.5, "optB86b-vdW": -4.3}, "800 °C": {"r²SCAN": 1.5, "PBEsol": 1.9, "RPBE": 2.6, "optB86b-vdW": 2.1}}}, "the lowest form, in r²SCAN": {"form": "The guest lies off the sites, 1.71 Å from the nearest.", "guest's nearest atoms' distances, Å": {"Si": [2.07, 2.07, 2.07, 2.07], "Ta": [2.66, 2.66, 2.66, 2.66]}, "guest's Bader charge, e": -2.22, "guest's Bader volume, Å³": 15.1, "guest's moment, μB": 0.0, "relaxation volume, Å³": 15.5, "atoms around the guest (x y z from it, Å)": "Si 1.32 -0.92 -1.30; Si -1.32 0.92 -1.30; Si -1.32 -0.93 1.30; Si 1.32 0.93 1.30; Ta 1.19 -2.10 1.12; Ta -1.19 2.10 1.12; Ta 1.19 2.10 -1.12; Ta -1.19 -2.10 -1.12"}, "the highest saddle, in r²SCAN": {"on a hop in which": "the guest moves 2.39 Å", "guest's nearest atoms' distances, Å": {"Si": [2.05, 2.18, 2.31], "Ta": [2.49, 2.63]}, "guest's moment, μB": 0.0, "relaxation volume, Å³": 14.5, "atoms around the guest (x y z from it, Å)": "Si -1.29 -1.07 -1.18; Si 1.05 0.29 1.89; Si -0.24 2.27 -0.40; Ta 2.24 1.00 -0.40; Ta -1.50 -1.16 1.81; Si -1.35 1.57 1.74; Si 2.06 -1.80 -0.36; Ta -2.66 0.97 -0.40; Ta 0.91 -1.11 -2.60; Si 0.90 1.60 -2.56; Si -1.39 0.50 -2.81; Si 0.98 -2.52 1.78; Ta -0.27 -3.25 -0.39"}, "path": {"about": "Energies here are r²SCAN's with the quicker settings, over form A, which is the lowest with the final ones. These hops can be repeated without end, and each round advances the guest by 4.78 Å along [1 0 0] on average.", "forms": {"A": {"energy, eV": 0.0, "form": "The guest lies off the sites, 1.71 Å from the nearest."}, "B": {"energy, eV": 0.07, "form": "The guest lies off the sites, 1.78 Å from the nearest."}}, "hops": [{"from": "A", "to": "B", "in which": "the guest moves 2.39 Å", "top, eV": 2.41}, {"from": "B", "to": "A", "in which": "the guest moves 2.39 Å", "top, eV": 2.41}]}, "run_times": ["r²SCAN relaxation of the perfect supercell, in our DFT code (162 atoms): 145 s on 16 vCPUs (AMD EPYC).", "r²SCAN single points at the full cutoff, on the fine mesh with a search for lower electronic states, and on the coarse mesh, in our DFT code, 5 runs (162 to 163 atoms): 661 to 1,117 s each on 32 vCPUs (AMD EPYC, Intel Xeon).", "single points in PBEsol, RPBE, optB86b-vdW, in our DFT code, 2 runs (162 to 163 atoms): 174 to 1,492 s each on 8 vCPUs (AMD EPYC).", "relaxations of a reference crystal or molecule in each functional, in our DFT code, 8 runs (1 to 9 atoms): 5 to 50 s each on 8 vCPUs (AMD EPYC).", "a search for forms and paths with the learned potential PET-OMat-S 1.0, which only proposes structures (163 atoms): 1,432 s on 8 vCPUs (AMD EPYC).", "a stretch of the search for the lowest path, which is many r²SCAN relaxations and elastic bands, in our DFT code, 2 runs (163 atoms): 2,323 to 3,221 s each on 16 vCPUs (AMD EPYC)."]}